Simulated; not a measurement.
{"formula": "Mg4VPt15", "space_group": "P4/mmm", "property": "magnetic ground state among collinear orders", "method": {"name": "r²SCAN", "program": "dft", "known_error": "On metals of V to Ni other than oxides and halides in our tests, it told rightly whether a magnet has a net moment or is an antiferromagnet in 82 of 96, made strong magnets' net moments 14% too large on average, and gave moments to 13 of 22 that have no magnetic order. Its competing phases and elements may have used any of our builds. Put on one zero, their energies agreed within 0.13 meV per atom in nine of ten, but about one magnetic run in fifty ended in another state."}, "notes": ["The moments are spins alone, and a site's is that within a sphere whose radius is about 0.4 of its atom's shortest bond.", "The values with spin–orbit coupling rest on a further run, with no atom moved and the spins started along c. All the others leave it out.", "Plain r²SCAN's moments in the antiferromagnetic metals that we tested were about right where the measured ones are large, but 1 to 2 μB too high where those are about 2 μB or less. Plain r²SCAN also gives moments, small or large, to many metals that have no magnetic order."], "caution": "Some of these results are doubtful; see the notes after them.", "structure": {"cell": {"a": 3.917, "c": 19.607}, "sites": [["Mg", "2g", 0, 0, 0.2002], ["Mg", "2g", 0, 0, 0.3993], ["V", "1a", 0, 0, 0], ["Pt", "1c", 0.5, 0.5, 0], ["Pt", "2e", 0, 0.5, 0.5], ["Pt", "2h", 0.5, 0.5, 0.1981], ["Pt", "2h", 0.5, 0.5, 0.3996], ["Pt", "4i", 0, 0.5, 0.0964], ["Pt", "4i", 0, 0.5, 0.2992]], "relaxed_in": "r²SCAN", "starting_structure": "a guess, made by putting other elements into another crystal's structure, and relaxing or resizing it with learned potentials"}, "values": {"magnetic_order": "antiferromagnetic", "kind_of_order_is_decided_in_this_method": false, "net_moment_μB_per_formula_unit": 0.0, "site_moments_μB": {"V": [1.1, -1.1]}, "with_spin_orbit": {"sizes_of_spin_moments_μB": {"V": 1.07}}, "without_it_on_the_same_k_points": {"sizes_of_spin_moments_μB": {"V": 1.12}}, "list_of_orders": [{"order": "the ground state's order (spins opposed in all of the V–V pairs at 3.91 Å and all at 19.64 Å)", "energy_meV_per_magnetic_atom": -8.8}, {"order": "spins opposed in all of the V–V pairs at 3.91 Å and none at 19.64 Å", "energy_meV_per_magnetic_atom": -5.6}, {"order": "parallel spins", "energy_meV_per_magnetic_atom": 0}, {"order": "spins opposed in none of the V–V pairs at 3.91 Å and all at 19.64 Å", "energy_meV_per_magnetic_atom": 2.8}]}, "ground_state": {"method": "r²SCAN", "program": "dft", "energy_above_hull_meV_per_atom": 1}, "notes_on_the_results": {"notes": ["By their coarse meshes of k-points, the list's energies can be several meV off.", "The magnetic order is undecided, since the lowest states are too close to rank with confidence. One of them has a net moment of 0.7 μB per formula unit, and the values are for another. Spins are opposed in all of the V–V pairs at 3.92 Å and in none at 5.54 Å. The spins form alternating (111) layers, 2.7 Å apart.", "This is the lowest state found from seven collinear starts. The list's distances and energies, per V, are from rougher runs with fewer k-points, on the structure relaxed from parallel spins. With the two compared states relaxed and with the full k-points, this state lies 0.9 meV per V below parallel spins. The list leaves out further states, from +38 up."]}}